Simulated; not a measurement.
{"subject": "Segregation of O to the Σ5 (210)[001] symmetric tilt boundary of Rh (fcc)", "series": ["Guests at the Σ5 (210)[001] symmetric tilt boundary of Rh (fcc), in which the guest changes", "O at the grain boundaries of Rh (fcc), in which the boundary changes", "O at the Σ5 (210)[001] symmetric tilt boundary of fcc metals, in which the host changes"], "method": "Plane-wave PAW r²SCAN, at a cutoff of 540 eV, with no spin–orbit coupling, zero-point energy or entropy. The periodic cell has 150 sites and one guest for every 0.81 nm² of the boundary, 8.5 Å from its images. Its size is fixed, and its second boundary, whose atoms are held, is 13.1 Å away. The learned potential PET-MAD proposed forms at the boundary from 62 starts. r²SCAN relaxed 8 of those forms, mostly the likeliest to be lowest. The perfect crystal, in a cell of 108 sites, was searched likewise. The starts had the guest both on sites and in holes, and an atom that it replaces goes to the perfect crystal. A guest beside a vacancy wasn't tried, and a large one may lie lower there. Relaxations ran to 0.015 eV/Å, looser than the program's default, on 5 k-points with a Gaussian smearing of 0.25 eV. Each energy is a single point on 25 k-points, at a smearing of 0.15 eV, with a search for lower electronic states, extrapolated to no smearing. In those the program solves a few k-points and interpolates to the rest, which isn't its default, and the search's trials take a coarser mesh. The other cells' meshes are about as dense. The other methods are such single points on r²SCAN's lowest structures, scaled to their own volume of Rh: PBEsol (510 eV, lengths × 0.9943) and RPBE (510 eV, lengths × 1.0142). Neighbours are an element's atoms up to 1.25 times as far as its nearest. A segregation energy is a form's energy less that of the guest's lowest form in the perfect crystal, so a negative one means that the boundary binds it. Whether the guest would dissolve or precipitate isn't tested.", "known_errors": "In our tests on 14 cases in metals, twice the area moved the lowest segregation energy by 0.04 eV on average (6% of the mean size, and at most 0.20 eV), and the change in the work of separation by 0.05 eV on average (5% of the mean size, and at most 0.39 eV). Harder searches on other potentials found a form over 0.05 eV lower, in the bulk or at the boundary, in none of 40 random cases, and on the faces in 1 of 40.", "lab_check": "This sort missed its lab check, of segregation energies in metals. Differences between guests' enthalpies in one metal were off by 0.43 eV, or 139% of their measured size. The median of three of our higher-energy boundaries stood for a polycrystal. Ours is the lowest site's energy at 0 K, while a measurement is made hot, and averages over many sites.", "clean_boundary": {"method": "r²SCAN", "crystal": "fcc", "sigma": 5, "disorientation_deg": 36.87, "energy_J_m2": 1.457, "excess_volume_A": 0.38, "work_of_separation_J_m2": 4.15, "roomiest_hole_radius_A": 2.2, "roomiest_hole_radius_in_the_bulk_A": 1.9, "repeat_in_coincidence_cells": 1, "found_by": "A search of 1,798 trials on interatomic potentials, ranked by the learned PET-MAD, varied the grains' slide, the boundary's number of atoms and its repeat, at the crystal's composition. r²SCAN relaxed the lowest candidates, and this is the lowest of those that ended soundly, or the simplest that ties with it."}, "in_the_perfect_crystal": [{"form": "interstitial", "r²SCAN": {"nearest_site_of_the_clean_cell_A": 1.64, "guest_to_neighbours_A": {"Rh": [1.91, 1.91, 1.91, 1.91]}, "guest_Voronoi_volume_A3": 10.2, "largest_move_of_the_host_A": 0.26, "guest_Bader_charge_e": -0.87}}, {"form": "in place of Rh", "r²SCAN": {"site_without_the_guest": {"neighbours": "12 Rh at a mean 2.69 Å", "Voronoi_volume_A3": 13.7}, "guest_off_that_site_A": 1.05, "guest_to_neighbours_A": {"Rh": [1.97, 1.97, 1.97]}, "guest_Voronoi_volume_A3": 12.9, "largest_move_of_the_host_A": 0.07, "guest_Bader_charge_e": -0.8, "above_the_lowest_eV": 0.29}}], "at_the_boundary": [{"form": "interstitial, on the plane", "such_places_per_nm2": 12.38, "r²SCAN": {"nearest_site_of_the_clean_cell_A": 1.62, "guest_to_neighbours_A": {"Rh": [1.99, 2.08, 2.11, 2.14, 2.23]}, "guest_Voronoi_volume_A3": 11.3, "largest_move_of_the_host_A": 0.39, "guest_Bader_charge_e": -0.91, "segregation_energy_eV": -1.5}}, {"form": "interstitial, 1.3 Å from the plane", "such_places_per_nm2": 12.38, "r²SCAN": {"nearest_site_of_the_clean_cell_A": 1.54, "guest_to_neighbours_A": {"Rh": [1.95, 1.96, 1.97, 1.98]}, "guest_Voronoi_volume_A3": 11.1, "largest_move_of_the_host_A": 0.46, "guest_Bader_charge_e": -0.89, "segregation_energy_eV": -1.14}}, {"form": "in place of Rh, 1.0 Å from the plane", "such_places_per_nm2": 6.19, "r²SCAN": {"site_without_the_guest": {"neighbours": "10 Rh at a mean 2.65 Å", "Voronoi_volume_A3": 14.4}, "guest_off_that_site_A": 1.12, "guest_to_neighbours_A": {"Rh": [1.99, 2.01, 2.09, 2.13]}, "guest_Voronoi_volume_A3": 12.8, "largest_move_of_the_host_A": 0.33, "guest_Bader_charge_e": -0.87, "segregation_energy_eV": -1.12}}, {"form": "interstitial, 1.2 Å from the plane", "such_places_per_nm2": 12.38, "r²SCAN": {"nearest_site_of_the_clean_cell_A": 1.5, "guest_to_neighbours_A": {"Rh": [1.94, 1.96, 1.97, 1.98]}, "guest_Voronoi_volume_A3": 11.1, "largest_move_of_the_host_A": 0.5, "guest_Bader_charge_e": -0.88, "segregation_energy_eV": -1.09}}, {"form": "interstitial, on the plane", "such_places_per_nm2": 6.19, "r²SCAN": {"nearest_site_of_the_clean_cell_A": 1.83, "guest_to_neighbours_A": {"Rh": [1.99, 1.99, 2.1, 2.1]}, "guest_Voronoi_volume_A3": 10.9, "largest_move_of_the_host_A": 0.16, "guest_Bader_charge_e": -0.88, "segregation_energy_eV": -1.04}}, {"form": "interstitial, on the plane", "such_places_per_nm2": 12.38, "r²SCAN": {"nearest_site_of_the_clean_cell_A": 1.73, "guest_to_neighbours_A": {"Rh": [1.96, 1.96, 1.96]}, "guest_Voronoi_volume_A3": 11.1, "largest_move_of_the_host_A": 0.25, "guest_Bader_charge_e": -0.85, "segregation_energy_eV": -0.97}}], "lowest_form": {"segregation_energy_eV": {"r²SCAN": -1.5, "PBEsol": -1.65, "RPBE": -1.38}, "agreement": "The methods agree on the sign. In r²SCAN, PBEsol and RPBE the boundary binds the guest. They span 0.27 eV, or 16% of the largest."}, "cohesion": {"method": "The cell is parted at the weakest cut that was found for the clean boundary (others may be as weak) by 13 Å of vacuum, with a dipole correction, and relaxed. The change in the work of separation is the guest's energy on the faces less that in its lowest form at the boundary (Rice and Wang's measure), so a positive one strengthens it and a negative one embrittles it. This is ideal brittle parting, with no plasticity, and it matters only as far as the guest gathers there. r²SCAN relaxed 3 of the potential's forms on the faces.", "lab_check": "This sort passed its lab check, of the sign of a guest's effect on cohesion in metals. Most of those measurements are loose, and the size of the change is unchecked.", "doubts": ["Some of these results are doubtful; see the notes after them."], "with_the_guest_in_its_lowest_form_on_or_just_under_either_face": {"form": "added, 0.9 Å beyond the outermost plane of a face", "r²SCAN": {"guest_to_neighbours_A": {"Rh": [1.99, 2.03, 2.03]}, "largest_move_of_the_host_A": 0.15, "guest_Bader_charge_e": -0.83, "change_in_work_function_eV": 0.25, "segregation_energy_eV": -3.4}, "change_in_work_of_separation_eV_per_guest": {"r²SCAN": -1.9, "PBEsol": -2.1, "RPBE": -2.01}, "at_this_coverage": {"r²SCAN": {"J_m2": -0.38, "percent_of_the_clean_work": -9.1}}, "agreement": "The methods agree on the sign. In r²SCAN, PBEsol and RPBE it lowers the work of separation of the boundary. They span 0.20 eV, or 10% of the largest."}, "with_the_guest_left_where_that_cut_finds_it": "the same form", "notes_on_the_results": {"doubts": ["In r²SCAN, on the faces, the cell without the guest is magnetic, which may be an artefact."]}}, "structure": {"about": "The lowest form at the boundary, relaxed in r²SCAN, in Å, from the guest outwards. The boundary is normal to z.", "cell": [[9.502, -4.249, 0.0], [0.0, 8.498, 0.0], [0.0, 0.0, 26.248]], "atoms": "O 0.00 0.00 0.00; Rh 1.25 1.55 0.02; Rh -0.91 0.40 -1.83; Rh -0.89 0.35 1.88; Rh 1.13 -1.39 -1.17; Rh 1.12 -1.46 1.25; Rh -2.79 1.24 0.04; Rh -0.84 -3.08 0.04; Rh -0.84 2.89 1.22; Rh -2.75 -1.34 -1.15; Rh -0.84 2.95 -1.16; Rh -2.74 -1.40 1.22; Rh 2.99 0.40 -1.83; Rh 2.98 0.36 1.88; Rh -0.84 -2.17 -2.71; Rh 1.08 2.10 -2.71; Rh 1.09 2.06 2.77; Rh -0.83 -2.22 2.77; Rh 1.08 -0.43 -3.60; Rh 1.08 -0.48 3.66; Rh 2.98 -3.03 0.03; Rh -2.73 2.11 -2.73; Rh -2.73 2.06 2.79; Rh 1.08 -3.88 -1.82; Rh 1.08 -3.93 1.88; Rh -2.72 -0.43 -3.60; Rh 2.98 -2.16 -2.72; Rh -2.72 -0.48 3.66; Rh -0.82 1.25 -4.39; Rh 2.98 -2.21 2.79; Rh -0.82 1.20 4.45; Rh -4.61 0.41 -1.82; Rh -4.61 0.37 1.88; Rh -0.82 3.82 -3.61; Rh -0.82 3.76 3.67; Rh 1.07 -3.00 -4.40; Rh 2.97 1.26 -4.40; Rh -0.82 -1.29 -5.26; Rh 2.98 1.20 4.46; Rh 1.08 -3.05 4.46; Rh -0.82 -1.35 5.33; Rh -4.63 2.88 1.22; Rh -4.63 2.93 -1.16; Rh -2.73 4.60 1.87; Rh -2.74 4.64 -1.81; Rh -4.63 -2.15 -2.73; Rh -2.72 -3.00 -4.40; Rh 1.07 2.96 -5.27; Rh 1.07 2.90 5.34; Rh 2.98 -1.29 -5.26; Rh 1.07 0.41 -6.14; Rh 2.98 -1.34 5.33; Rh 1.08 0.35 6.20; Rh 3.03 -5.54 -1.18; Rh 3.04 -5.58 1.24; Rh -4.62 1.25 -4.41; Rh -4.62 1.20 4.47; Rh 2.98 -4.68 -3.61; Rh -2.72 2.96 -5.27; Rh -2.72 2.91 5.33; Rh 2.98 -4.73 3.67; Rh -2.72 0.41 -6.15; Rh -2.71 0.35 6.21; Rh -4.62 3.81 -3.61; Rh -4.62 3.76 3.67; Rh -4.62 -1.29 -5.27; Rh -4.63 5.46 0.04; Rh -4.62 -1.34 5.33; Rh -0.82 -3.84 -6.15; Rh -0.82 2.10 -6.94; Rh 1.08 -2.15 -6.93; Rh -0.82 2.04 7.00; Rh 1.08 -2.21 6.99; Rh -2.72 5.45 4.47; Rh -2.72 -2.15 -6.93; Rh -0.82 4.60 6.21; Rh -2.72 -2.21 6.99; Rh 2.98 2.10 -6.94; Rh 2.98 -3.84 -6.15; Rh -0.82 -0.46 -7.81; Rh 2.98 2.04 6.99; Rh 2.98 -3.90 6.21; Rh -0.82 -0.51 7.87; Rh -4.62 6.30 2.79; Rh 2.98 -0.46 -7.81; Rh 2.98 -0.51 7.87; Rh -4.62 2.10 -6.93; Rh -4.62 2.04 6.99; Rh 1.08 3.74 7.88; Rh 1.08 1.25 -8.68; Rh 1.08 1.19 8.74; Rh -4.62 4.66 -6.15; Rh -4.62 4.60 6.21; Rh -4.62 -0.46 -7.81; Rh -2.72 3.79 -7.81; Rh -2.72 3.74 7.88; Rh -4.62 -0.51 7.88; Rh -2.72 1.25 -8.68; Rh 1.08 -4.70 -7.82; Rh -0.82 -3.00 -8.68; Rh -2.72 1.19 8.74; Rh -0.82 -3.06 8.74; Rh 1.08 -1.32 -9.48; Rh 2.98 -3.00 -8.68; Rh 1.08 -1.38 9.54; Rh 2.98 -3.06 8.74; Rh -2.72 -1.32 -9.48; Rh -0.82 2.93 -9.48; Rh -0.82 2.87 9.54; Rh -2.72 -1.38 9.54; Rh 2.98 2.87 9.54; Rh -0.82 0.40 -10.36; Rh -0.82 0.35 10.43; Rh 2.98 0.41 -10.36; Rh 2.98 0.35 10.43; Rh -4.62 2.93 -9.48; Rh -4.62 2.87 9.54; Rh 1.08 -3.84 -10.36; Rh 1.08 -3.90 10.43; Rh -4.62 5.50 -8.68; Rh -4.62 5.44 8.74; Rh -4.62 0.41 -10.36; Rh 2.98 -5.57 -9.48; Rh -4.62 0.35 10.43; Rh -0.82 -2.15 -11.26; Rh 1.08 2.10 -11.26; Rh 1.08 2.05 11.33; Rh -0.82 -2.20 11.33; Rh -2.72 4.66 -10.36; Rh -2.72 4.60 10.43; Rh -2.72 2.10 -11.26; Rh -2.72 2.05 11.33; Rh 2.98 -2.15 -11.26; Rh 2.98 -2.20 11.33; Rh 1.08 -0.41 -11.91; Rh 1.08 -0.48 11.97; Rh -2.72 -0.41 -11.91; Rh -2.72 -0.48 11.97; Rh -4.62 -2.15 -11.26; Rh -0.82 3.84 -11.91; Rh -0.82 3.77 11.97; Rh 2.98 -4.66 -11.91; Rh -0.82 1.24 -13.09; Rh 2.98 -4.73 11.97; Rh -4.62 3.84 -11.91; Rh -4.62 3.77 11.97; Rh 1.08 -3.01 -13.09; Rh 2.98 1.24 -13.09; Rh -2.72 -3.01 -13.09; Rh -4.62 6.30 11.33; Rh -4.62 1.24 -13.09"}, "run_times": ["relaxations with the learned potential PET-MAD, which propose the guest's sites, 3 runs (108 to 150 atoms): 64 to 345 s each on 16 vCPUs (AMD EPYC, Intel Xeon).", "r²SCAN relaxation, 4 runs (108 to 109 atoms): 141 to 276 s each on 8 vCPUs (AMD EPYC).", "r²SCAN single point, with a search for lower electronic states, in the DFT code, 7 runs (108 to 151 atoms): 40 to 359 s each on one H100.", "r²SCAN single point, with a search for lower electronic states, in the DFT code, 5 runs (108 to 151 atoms): 40 to 208 s each on one H200.", "PBEsol stresses of the perfect crystal, for its lattice, in the DFT code (1 atoms): 6 s on 16 vCPUs (AMD EPYC).", "PBEsol single point, with a search for lower electronic states, in the DFT code, 2 runs (108 to 109 atoms): 24 to 31 s each on one H200.", "RPBE stresses of the perfect crystal, for its lattice, in the DFT code (1 atoms): 5 s on 16 vCPUs (AMD EPYC).", "RPBE single point, with a search for lower electronic states, in the DFT code, 2 runs (109 to 150 atoms): 27 to 33 s each on one H200.", "RPBE single point, with a search for lower electronic states, in the DFT code, 4 runs (108 to 151 atoms): 22 to 66 s each on one H100.", "r²SCAN relaxation, 10 runs (150 to 151 atoms): 12 to 37 s each on one H200.", "r²SCAN relaxation, 7 runs (150 to 151 atoms): 12 to 126 s each on one H100.", "PBEsol single point, with a search for lower electronic states, in the DFT code, 4 runs (150 to 151 atoms): 31 to 61 s each on one H100."]}